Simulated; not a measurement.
{"series": "Selective deposition: TaCl₅ [tantalum pentachloride] on a layer of aniline on each surface", "what_changes": "the surface", "about": "These values are gathered from the members' own records, and the series may have further members that aren't given here. A pair of members is compared in the methods that have both. The methods disagree on it if two put it in opposite orders, each by more than any stated margin, and it's otherwise too close to tell if one is within that margin. Signs are counted likewise. A percentage is null where the mean size is within the margin. Agreement between methods doesn't show that they're right.", "quantities": [{"quantity": "the whole precursor's adsorption energy on the full layer, in eV", "methods_and_checks": ["Plane-wave PAW DFT on slabs in the DFT code. Learned potentials proposed the structures, r²SCAN+rVV10 converged them, and any other method is a single point on those. Energies have no zero-point terms. Each member has the fastest of its searched reactions, by transition-state theory at 250 °C and 10 Pa, so the sort can change along the series. A product can fall back until its by-product leaves, or until a further step uses it up, which is assumed to take a second. An H atom that splits off an arriving molecule on a metal is assumed not to return. The layer is one packing in a small periodic cell, on an ideal slab, and a missing molecule repeats in every cell. A real layer has a range of gaps, and boundaries and dirt, and can spread aside to make room. A co-reactant can also change it, as by hydrolysing a silane's remaining ligands. So these numbers don't say whether a real film grows. No barrier in a layer has been checked against a measurement. Forty cases on layers were searched again, from another seed and with twice the effort. In r²SCAN+rVV10, 76 bound states moved by 0.06 eV on average (5% of the binding), and three were lower by 0.2 to 0.9 eV. 126 reactions' tops moved by 0.15 eV (13% of their mean distance from the gas's level): 12 were lower by 0.2 to 1.3 eV, and 14 higher by 0.2 to 1.0. So the fastest rate at 250 °C moved over a hundredfold on 17 of 75 faces. Both searches share their potentials and their rules for sites, and can miss the same path. These are calculated steps on ideal slabs, and no forecast of whether or where a film grows, even where the methods agree. A rule that we built on such steps called 22 of 50 published cases of selective deposition rightly (44%), where always saying “no selectivity” gets 25."], "members": [{"member": "bare Mo(110)", "r²SCAN+rVV10": -1.09, "rev-vdW-DF2": -0.87, "optB88-vdW": -1.03}, {"member": "bare Ru(0001)", "r²SCAN+rVV10": -2.68, "rev-vdW-DF2": -2.21, "optB88-vdW": -2.36}, {"member": "bare W(110)", "r²SCAN+rVV10": -1.31, "rev-vdW-DF2": -1.05, "optB88-vdW": -1.23}]}, {"quantity": "the energy of the fastest reaction's top on the full layer, from the reactants, in eV"}, {"quantity": "the whole precursor's adsorption energy on the layer with one molecule missing, in eV", "methods_and_checks": ["Plane-wave PAW DFT on slabs in the DFT code. Learned potentials proposed the structures, r²SCAN+rVV10 converged them, and any other method is a single point on those. Energies have no zero-point terms. Each member has the fastest of its searched reactions, by transition-state theory at 250 °C and 10 Pa, so the sort can change along the series. A product can fall back until its by-product leaves, or until a further step uses it up, which is assumed to take a second. An H atom that splits off an arriving molecule on a metal is assumed not to return. The layer is one packing in a small periodic cell, on an ideal slab, and a missing molecule repeats in every cell. A real layer has a range of gaps, and boundaries and dirt, and can spread aside to make room. A co-reactant can also change it, as by hydrolysing a silane's remaining ligands. So these numbers don't say whether a real film grows. No barrier in a layer has been checked against a measurement. Forty cases on layers were searched again, from another seed and with twice the effort. In r²SCAN+rVV10, 76 bound states moved by 0.06 eV on average (5% of the binding), and three were lower by 0.2 to 0.9 eV. 126 reactions' tops moved by 0.15 eV (13% of their mean distance from the gas's level): 12 were lower by 0.2 to 1.3 eV, and 14 higher by 0.2 to 1.0. So the fastest rate at 250 °C moved over a hundredfold on 17 of 75 faces. Both searches share their potentials and their rules for sites, and can miss the same path. These are calculated steps on ideal slabs, and no forecast of whether or where a film grows, even where the methods agree. A rule that we built on such steps called 22 of 50 published cases of selective deposition rightly (44%), where always saying “no selectivity” gets 25."], "members": [{"member": "bare Mo(110)", "r²SCAN+rVV10": -3.87, "rev-vdW-DF2": -3.46, "optB88-vdW": -3.42}, {"member": "bare Ru(0001)", "r²SCAN+rVV10": -4.21, "rev-vdW-DF2": -3.56, "optB88-vdW": -3.51}, {"member": "bare W(110)", "r²SCAN+rVV10": -3.8, "rev-vdW-DF2": -3.35, "optB88-vdW": -3.29}]}, {"quantity": "the energy of the fastest reaction's top on the layer with one molecule missing, from the reactants, in eV"}]}